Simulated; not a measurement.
{"formula": "GdBi2O4At", "space_group": "P4/mmm", "property": "orbital make-up of the electronic states", "method": {"name": "r²SCAN, with Löwdin's projections of the states", "program": "our DFT code", "known_error": "In our tests on 61 crystals, our DFT code and VASP agreed within 0.05 eV on a centre and 1 point on a share nine times in ten, but another choice of orbitals often changes a share by 10 to 60% of itself, and typically moves a centre by 0.1 eV, or by 0.3 for an early metal's d and 0.7 for a metal's p."}, "notes": ["Our DFT code projects the states on free atoms' orbitals, made orthogonal by Löwdin's method, and our own script averages over energy, so counts and shares are approximate.", "A shell's centre is the mean energy of the middle 80% of its filled states, over all its element's atoms, and its marks are the means around their 10% and 90% points. Its count includes its share of the bonds, so a formally empty shell has one too.", "What a shell has below the lowest energy that is counted, as in the 2s bands of N, O and F, is left out, so its count can be short.", "r²SCAN puts Gd's filled 4f states about 3 eV too high, and its empty ones too low.", "Energies are from the valence-band top, and states are counted down to −12 eV, or −17 for Bi 6s. A shell may have gaps between its marks, so its centre is a mean and needn't be a level. Weight in a distant band can pull a mark far out, and the centre too.", "The shares of the highest filled and the lowest empty state are means over any states that are degenerate with them. Those within 0.3 eV can differ, since a flatter band nearby can outweigh that state.", "The rest of the states lies in shells that aren't named, such as most elements' outer s, or in no orbital, as between the atoms. Most metals' empty p shells aren't projected on, so their neighbours' counts and shares take in part of that weight.", "The d shell of Gd is wide enough to take in part of the neighbours' states, so its weight in the filled states can be too high.", "These states are calculated without spin–orbit coupling, which would split At 6p, Bi 6p and Gd 4f, and could mix or swap the make-up of the band edges.", "The remaining notes are on the crystal's structure and ground state.", "Nearly all the compounds of At from which the hull is built are copies of like elements' compounds, so a missing competing phase is likelier than usual.", "Spin–orbit coupling, left out unless a result names it, is strong in At. In our r²SCAN tests it raised four astatides' formation energies by 0.2 eV per At atom, lowered KAtF₄'s by as much, and narrowed the astatides' gaps by up to 0.9 eV.", "The ground state's two gaps alone don't show whether spin–orbit coupling has inverted the bands.", "With spin–orbit coupling a gap in r²SCAN is usually too narrow, unless the bands are inverted, so it needn't be nearer the real one than the gap without.", "r²SCAN can choose the wrong magnetic order, or give one to a crystal that really has none."], "caution": "The crystal's structure or ground state is in some doubt; see the notes after the results.", "values": {"filled_shells": {"Gd 5d": {"electrons_per_atom": 1.1, "centre_eV": -3.85, "lower_mark_eV": -5.7, "upper_mark_eV": -2.1}, "Gd 4f": {"electrons_per_atom": 7.1, "centre_eV": -3.47, "lower_mark_eV": -3.8, "upper_mark_eV": -2.9}, "Bi 6s": {"electrons_per_atom": 1.7, "centre_eV": -9.32, "lower_mark_eV": -11.0, "upper_mark_eV": -2.2}, "Bi 6p": {"electrons_per_atom": 1.5, "centre_eV": -4.25, "lower_mark_eV": -5.4, "upper_mark_eV": -2.1}, "O 2p": {"electrons_per_atom": 5.0, "centre_eV": -3.27, "lower_mark_eV": -5.6, "upper_mark_eV": -1.7}, "At 6p": {"electrons_per_atom": 5.4, "centre_eV": -1.78, "lower_mark_eV": -3.8, "upper_mark_eV": -0.5}}, "shares_within_0.3_eV_of_the_valence_band_top_percent": {"At 6p": 96, "O 2p": 2, "Bi 6p": 1, "the rest": 1}, "shares_within_0.3_eV_of_the_conduction_band_bottom_percent": {"Bi 6p": 75, "At 6p": 5, "O 2p": 3, "Gd 5d": 2, "Bi 6s": 2, "the rest": 14}, "shares_of_the_highest_filled_state_percent": {"At 6p": 99, "the rest": 1}, "shares_of_the_lowest_empty_state_percent": {"Bi 6p": 79, "Gd 5d": 3, "Bi 6s": 2, "O 2p": 1, "the rest": 15}}, "structure": {"cell": {"a": 3.95, "c": 9.862}, "sites": [["Gd", "1a", 0, 0, 0], ["Bi", "2h", 0.5, 0.5, 0.2512], ["O", "4i", 0, 0.5, 0.1423], ["At", "1b", 0, 0, 0.5]], "relaxed_in": "r²SCAN", "starting_structure": "a guess, made by putting other elements into another crystal's structure, with its cell estimated from like compounds, by learned potentials and a fit to DFT's volumes"}, "ground_state": {"method": "r²SCAN", "program": "our DFT code", "energy_above_hull_meV_per_atom": 0, "magnetic_order": "antiferromagnetic", "kind_of_order_is_decided_in_this_method": false}, "repeats": [{"of": "the analysis of the shells", "report": ["VASP has no result. The electrons did not reach self-consistency."]}, {"of": "the analysis of the band edges", "report": ["VASP has no result. The electrons did not reach self-consistency."]}], "notes_on_the_results": {"notes": ["The remaining notes are on the crystal's structure and ground state.", "The magnetic order is undecided, since the lowest states are too close to rank with confidence.", "At its size, the gap in r²SCAN is typically 20 to 40% too narrow, by our tests, and can be under half the real one."]}, "run_times": {"this_property": ["Our DFT code, r²SCAN single point with density of states (16 atoms, 6×6×6 k-mesh, 11×11×11 k-mesh for the density of states, spin-polarised): 90 s on 16 vCPUs (Intel Xeon)."]}}